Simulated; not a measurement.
{"film": "amorphous In–Zn oxide (In:Zn = 1:2)", "defect": "an added O₂ molecule", "series": "O₂ molecules in amorphous In–Zn oxide (In:Zn = 1:2), from site to site", "method": "Plane-wave PAW DFT in our DFT code, at the one k-point (¼, ¼, ¼) and at the film's own fixed lattice. r²SCAN found the structures, with the middle of a smooth cutoff at 330 eV in the searches and then at 540 eV. HSE06, DD-PBE0 and HISS are single points at those structures, at 510 eV. DD-PBE0 has 1/ε∞ = 0.249 of exact exchange, by the film's calculated ε∞, and HISS is a double range-separated hybrid. An even number of electrons was relaxed without spin, and then tested for a lower magnetic state in r²SCAN, but not in the hybrids. \"HSE06, relaxed\" is no single point, but has each structure converged again in HSE06. At each charge DFT relaxed starting structures about the site. Where a first round of those gave a form of the wanted sort, with an even number of electrons, a learned potential proposed more. The lowest form of that sort was taken, which needn't be the lowest in the cell. Where hops were searched, it then settled, step by step, into any lower minimum that it reaches with its charge kept, either over less than 0.2 eV or, if that minimum is no hop away, by a way no higher than its lowest hop. The film wasn't annealed about it. The two added O stay bonded: as a molecule at 0, a superoxide at −1 and a peroxide at −2. Unlike other even forms, the molecule was relaxed with spin, as a triplet, and has to keep at least 1.4 of its spin of 2 on its own atoms. Two separate added O may lie lower, and so may the charge −4, as two oxide ions. The first starts lay within about 3.5 Å of the chosen O, and were followed wherever they relaxed to. No dispersion correction was added, which would lower a molecule's energy in the film. Its turning and rattling are treated as harmonic vibrations, which is crude in a wide void. A hop moves the defect by over 1.5 Å, or changes which anions are bonded to each other. It keeps its charge all the way, and in r²SCAN has a barrier back of at least 0.15 eV. Ways on which the charge leaves for a band weren't aimed at, and don't count. A hop may only cross the void that it's in, and leaving that can take several times as much, so the lowest doesn't show how mobile it is. It starts beside its cell's widest void, so the barriers to leaving that are probably higher than those between narrower places. Only the triplet's moves to other voids were aimed at, and at most sites only to those in which the molecule has at least 1.6 of its spin. That shuts out narrow voids, and any where it shares its spin with the film's O. A way counts if it keeps 1.4 at every minimum, though it may have less at a saddle. Splitting, or bonding to the film's O as a singlet, may be easier. A hop's barrier is r²SCAN's highest saddle over the start, with no zero-point energy or correction for images. Where it has several, those within 0.1 eV of that one were tested too, and some lower ones, as where its prefactor is large. Its rate adds the waiting time over any of them that lengthens the wait by a quarter or more in some method. An untested one may still be the slowest. A rate is along that one way, and counts no time in any minimum but the start. A hop's end may fall further. A single hop may be undone, so these aren't the activation energies of diffusion. Climbing-image nudged elastic bands (NEBs) ran towards the likeliest neighbouring minima. A saddle was sought at each hump, and any that converged was relaxed down both sides, until saddles, or NEBs with no hump, joined the two ends, or a few rounds had run. The lowest hops found are given, with each sort of end in turn. Rates are from harmonic transition-state theory with quantum modes and no thermal expansion, times Skodje and Truhlar's tunnelling factor for a parabolic barrier. A prefactor is one saddle's rate divided by exp(−barrier/kT), so it includes the zero-point energy, which the barrier leaves out. Every method's rate has r²SCAN's prefactor, in which any other mode within 15 cm⁻¹ of zero counts as 15. The modes are the whole cell's, at the lower cutoff. Structures and charges are r²SCAN's. A way that was still unjoined after a few rounds of NEBs was dropped, unless those put it under every joined hop, in which case more were run. In, Ga and Zn count as bonded to O, F or N within 2.65, 2.35 and 2.5 Å, and to Cl within 0.35 more. Two anions are bonded within 2.1 Å, or 2.3 with Cl. A metal's count of O leaves out an added O₂. Its bond to O is broken or made if it passes that length by 0.15 Å on both sides.", "film's_making": "The film is modelled by 7 cubic, periodic and stoichiometric cells of 156 atoms, with no surface and no hydrogen of their own. A learned potential cooled each from a melt, at 10 K/ps from 1,900 to 700 K, at no pressure. 1 more of this film's cells was dropped for beginning to crystallise. r²SCAN relaxed the cells to zero pressure, though a cube keeps a shear stress of about 1 GPa, and aged them: it put a vacancy (neutral, and +2) or a proton at each O, or a hydride beside each metal atom, relaxed, undid that and relaxed again, and kept any form that was over 0.04 eV lower with no O–O or metal–metal bond. A wider search can still find lower ones. A sputtered or ALD film isn't made so, and its structure may differ.", "known_errors": "At 14 sites of seven such defects in two compositions, r²SCAN's search was repeated with about twice the starts and paths. Two, of F and Cl in an O's place, found lower starts and hadn't ended. Of the others' 14 lowest barriers, eight stayed within 0.05 eV, and six fell, by 3 to 23%, so a lower hop is often missed. Converged again in cells four times as large, in r²SCAN at the lower cutoff, 13 barriers moved by 0.06 eV (root mean square; 4% of their mean), and one of them by about 20%. Another, which moves 26 atoms, didn't converge there. At the same structures, 94 r²SCAN barriers, none of them O₂'s, differed in VASP by 0.05 eV (root mean square; 4% of their mean), and the oxide ion's by 9%. Against the RPA at the same structures, 131 barriers of F, Cl, N₂ and the oxide ion differed by 8% in r²SCAN, 4% in HSE06, 5% in DD-PBE0 and 14% in HISS (root mean squares, over their mean of 1.3 eV). These defects' prefactors weren't tested, and nor was the harmonic approximation.", "lab_check": "We know of no measured barrier or rate that is surely this defect's, so these values are unchecked.", "cell": {"atoms": "In24 Zn48 O84", "side_Å": 12.46, "film's_density_g/cm³": 6.17}, "site": "cell 1, site 149, an O that was chosen beside its cell's widest void", "charges": [{"charge": "0", "start": {"it_is": "a triplet O₂ molecule", "bonds": ["O–O at 1.222 Å"], "its_anions": [{"atom": "O", "its_metals_(and_how_many_O_each_has)": "In at 2.52 Å (5 O), In at 2.55 Å (5 O)", "Bader_charge_e": -0.16, "spin": 0.8}, {"atom": "O", "its_metals_(and_how_many_O_each_has)": "Zn at 2.49 Å (4 O)", "Bader_charge_e": -0.1, "spin": 0.82}]}, "other_charges'_lowest_forms,_with_electrons_at_the_conduction_edge": {"−1": {"away_Å": 0.8, "over_this_start,_with_that_move_but_no_barrier_eV": {"r²SCAN": -0.48, "HSE06": -0.78, "DD-PBE0": -1.08, "HISS": -1.3, "HSE06, relaxed": -0.76}}, "−2": {"away_Å": 1.2, "over_this_start,_with_that_move_but_no_barrier_eV": {"r²SCAN": -0.9, "HSE06": -1.48, "DD-PBE0": -2.1, "HISS": -2.6, "HSE06, relaxed": -1.48}}}, "search": "12 relaxations at neighbouring places, 3 NEBs and 1 saddles, some of which may be the same", "hops": "None with a converged saddle, and its charge and spin kept all the way, was found within about 3.5 eV, which doesn't show that there is none.", "notes": ["In r²SCAN, HSE06, DD-PBE0, HISS and relaxed HSE06, another charge's lowest form lies under this one, so it may sooner change its charge in a film that has free electrons. Doing so in place may take more."]}], "note_on_the_runs": "A run of rough relaxations has up to four, with the time of all and the steps of the longest.", "run_times": ["rough r²SCAN relaxations of a search, in our DFT code, 3 runs (158 atoms): 613 to 2,565 s each on 8 vCPUs (Intel Xeon).", "rough r²SCAN bands, with their saddles and descents, in our DFT code, 3 runs (158 atoms): 670 to 1,792 s each on 8 vCPUs (AMD EPYC, Intel Xeon)."]}